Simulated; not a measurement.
{"formula": "InNb3(PO4)6", "space_group": "R3", "property": "Bader charges", "method": {"name": "r²SCAN, with Bader's analysis of the density", "program": "our DFT code", "known_error": "In our tests on over 100 crystals, our DFT code's and VASP's mean charges of an element differed by 0.01 e in the median, and by about 0.3 e at most, in perchlorates, where our DFT code's match a calculation with all the electrons."}, "notes": ["Sites are numbered by element in the order of the structure's list, and are given only where an element's atoms differ by 0.05 e or more.", "A Bader charge is not an oxidation state: in a salt it's usually smaller, and in an alloy it also counts how the atoms share the space.", "Our own script averages the atoms' charges, and gives any maximum of the density on a bond between two like atoms of a non-metal or metalloid to those atoms.", "The remaining notes are on the crystal's structure and ground state.", "In a wide-gap oxide of Ti, V, Nb, Ta, Mo or W, the gap in r²SCAN is typically 0 to 15% below the measured edge of absorption, by our tests."], "structure": {"cell": {"a": 8.691, "c": 22.374}, "sites": [["In", "3a", 0, 0, 0.0006], ["Nb", "3a", 0, 0, 0.2186], ["Nb", "3a", 0, 0, 0.5009], ["Nb", "3a", 0, 0, 0.7171], ["P", "9b", 0.0019, 0.7181, 0.1087], ["P", "9b", 0.0557, 0.3835, 0.2763], ["O", "9b", 0.0058, 0.8136, 0.4545], ["O", "9b", 0.0174, 0.1902, 0.2689], ["O", "9b", 0.0531, 0.8432, 0.7647], ["O", "9b", 0.0616, 0.8389, 0.0558], ["O", "9b", 0.1588, 0.4811, 0.2199], ["O", "9b", 0.1594, 0.6874, 0.8322], ["O", "9b", 0.1704, 0.4431, 0.6143], ["O", "9b", 0.1803, 0.4631, 0.3307]], "relaxed_in": "r²SCAN", "starting_structure": "a guess, made by putting other elements into another crystal's structure, and relaxing or resizing it with learned potentials"}, "values": {"mean_charges_e": {"In": 2.2, "Nb": 3.03, "P": 3.92, "O": -1.45}, "charges_of_unlike_sites_e": {"O1": -1.42, "O2": -1.41, "O3": -1.41, "O4": -1.51, "O5": -1.44, "O6": -1.45, "O7": -1.51, "O8": -1.44}, "mean_basin_volumes_Å3": {"In": 10.9, "Nb": 8.8, "P": 2.8, "O": 16.5}}, "ground_state": {"method": "r²SCAN", "program": "our DFT code", "energy_above_hull_meV_per_atom": 0, "magnetic_order": "none"}, "notes_on_the_results": {"notes": ["The basins leave out 8% of the cell, where the density is under 0.001 electrons per bohr³."]}, "run_times": {"this_property": ["Our DFT code, r²SCAN single point with Bader charges (34 atoms, 98 k-points): 26 s on 16 vCPUs (AMD EPYC)."]}}